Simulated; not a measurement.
{"formula": "Fr2SiB4O9", "space_group": "C2", "property": "relaxed structure and formation energy", "method": {"name": "r²SCAN", "program": "dft", "known_error": "On oxides and halides in our tests, it missed measured formation enthalpies by 0.07 eV per atom and volumes by 1% on average."}, "notes": ["The values with spin–orbit coupling rest on a further run, with no atom moved. All the others leave it out.", "The hull is built from a list of measured and predicted phases of these elements, in the same method. Most of those were relaxed by a learned potential and then loosely by DFT, which in a few left the potential's cell as it was.", "A label such as Fr1 counts that element's sites, in the structure's order.", "Our list of phases has no other structure of this formula, so none was compared.", "Nearly all the compounds of Fr from which the hull is built are copies of like elements' compounds, so a missing competing phase is likelier than usual.", "Francium has no stable isotope, so this crystal is radioactive.", "The gap in r²SCAN is typically 20 to 30% too narrow, by our tests."], "values": {"formation_energy_eV_per_atom": -2.647, "energy_above_hull_meV_per_atom": 0, "band_gap_eV": 5.01, "gap_is_direct": false, "least_direct_gap_eV": 5.02, "density_g_per_cm3": 4.68, "volume_Å3_per_atom": 14.65, "magnetic_order": "none", "formation_energy_with_spin_orbit_eV_per_atom": -2.647, "band_gap_with_spin_orbit_eV": 5.0, "least_direct_gap_with_spin_orbit_eV": 5.02, "dimensions_of_bonding": 3, "is_polar": true, "nearest_neighbours_Å": {"B–O": 1.36, "Si–O": 1.61, "Fr–O": 3.11}, "neighbours": {"Fr1": "12 O at 3.11 to 3.78 Å [2 more O at 4.01 Å]", "Fr2": "9 O at 3.18 to 3.33 Å [2 more O at 4.06 Å]", "Si": "4 O (2 at 1.61 and 2 at 1.64 Å) [SiO₄ tetrahedron, angles 107 to 117°]", "B1": "4 O at 1.44 to 1.52 Å", "B2": "3 O (2 at 1.36 and 1 at 1.38 Å)", "O1": "2 B at 1.44 Å (111° apart) and 3 Fr (1 at 3.20 and 2 at 3.59 Å)", "O2": "2 B at 1.36 and 1.50 Å (117° apart) and 2 Fr at 3.11 and 3.31 Å", "O3 and O4": "1 B at 1.38 to 1.45 Å, 1 Si at 1.61 to 1.64 Å (B–O–Si 132 to 135°) and 2 Fr at 3.18 to 3.70 Å", "O5": "2 B at 1.36 and 1.52 Å (118° apart) and 3 Fr (1 at 3.22, 1 at 3.46 and 1 at 3.78 Å)"}, "shortest_distances_of_other_pairs_Å": {"Fr–B": 3.57}, "lowest_mixture_of_other_formulas": [{"formula": "FrB3O5", "space_group": "P2_12_12_1", "share_of_atoms": 0.688, "formation_energy_eV_per_atom": -2.575, "structure_is_by_analogy": true}, {"formula": "FrSi2BO6", "space_group": "I4_1/acd", "share_of_atoms": 0.208, "formation_energy_eV_per_atom": -2.836, "structure_is_by_analogy": true}, {"formula": "Fr4Si3O8", "space_group": "P-1", "share_of_atoms": 0.104, "formation_energy_eV_per_atom": -2.603, "structure_is_by_analogy": true}], "energy_above_that_mixture_meV_per_atom": -15}, "structure": {"cell": {"a": 9.587, "b": 9.955, "c": 6.797, "beta": 133.71}, "sites": [["Fr", "2a", 0, 0, 0], ["Fr", "2b", 0, 0.2726, 0.5], ["Si", "2a", 0, 0.515, 0], ["B", "4c", 0.0516, 0.6758, 0.3828], ["B", "4c", 0.2221, 0.8167, 0.7915], ["O", "2b", 0, 0.5939, 0.5], ["O", "4c", 0.1152, 0.7634, 0.8365], ["O", "4c", 0.1167, 0.5995, 0.277], ["O", "4c", 0.1561, 0.4204, 0.0358], ["O", "4c", 0.214, 0.7712, 0.5952]], "relaxed_in": "r²SCAN", "before_relaxation": {"source": "a guess, made by putting other elements into another crystal's structure, with its cell estimated from like compounds, by learned potentials and a fit to DFT's volumes", "space_group": "C2", "cell": {"a": 9.523, "b": 10.102, "c": 6.785, "beta": 133.8}, "sites": [["Fr", "2a", 0, 0, 0], ["Fr", "2b", 0, 0.2748, 0.5], ["Si", "2a", 0, 0.5145, 0], ["B", "4c", 0.0577, 0.6748, 0.3887], ["B", "4c", 0.2236, 0.8158, 0.7971], ["O", "2b", 0, 0.5933, 0.5], ["O", "4c", 0.108, 0.7648, 0.8322], ["O", "4c", 0.1244, 0.5987, 0.2821], ["O", "4c", 0.1564, 0.4209, 0.0295], ["O", "4c", 0.2258, 0.7663, 0.6106]]}}, "notes_on_the_results": {"notes": ["DFT reaches this structure both by itself and after a learned potential has taken the relaxation's first steps. No distortion of lower symmetry was looked for, except any that an order of spins or orbitals brings, so the crystal may be unstable against one.", "Through its 4 O, Si shares corners with 4 B. Through its 4 O, B1 shares corners with 1 Si and 3 B (B–O–B 111 to 118°). Through its 3 O, B2 shares corners with 1 Si and 2 B (B–O–B 117 to 118°). That count leaves out Fr.", "The formation energy is relative to bcc Fr (a calculated form, as the solid has never been made), diamond Si, α-rhombohedral B and O₂ molecules.", "The relaxed crystal is itself among the listed phases, one built by analogy with a form of Cs₂SiB₄O₉.", "No moments survive from a start with parallel spins.", "The band gap is indirect, from the zone-boundary point k = (0, 1, 0) to Γ. The least direct gap lies at Γ. Here k is in the reciprocal axes of the conventional cell."]}, "run_times": {"relaxation_and_ground_state": ["The learned potential PET-MAD, first guess at the structure, which DFT may not use (16 atoms): 16 s on 4 vCPUs (Intel Xeon).", "r²SCAN single point, 3 runs (16 atoms): from 9 s (3×3×3 k-mesh) to 87 s (48 k-points, spin-polarised) on 4 vCPUs, summing to 2.2 min.", "r²SCAN single point (16 atoms, 180 k-points): 9 s on 16 vCPUs (AMD EPYC).", "r²SCAN relaxation (16 atoms, 48 k-points, 11 steps): 41 s on 16 vCPUs (AMD EPYC).", "r²SCAN relaxation (16 atoms, 3×3×3 k-mesh, 8 steps): 53 s on 4 vCPUs (AMD EPYC).", "r²SCAN single point with band energies (16 atoms, 48 k-points, bands at 68 k-points): 9 s on 16 vCPUs (AMD EPYC).", "r²SCAN single point with band energies (16 atoms, 48 k-points, bands at 10 k-points): 26 s on 4 vCPUs (Intel Xeon).", "r²SCAN+SOC single point with band energies (16 atoms, 3×3×3 k-mesh, bands at 12 k-points): 59 s on 16 vCPUs (Intel Xeon).", "Together these used 47 vCPU-minutes."]}}